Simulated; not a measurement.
{"formula": "Sr7Ru4O19", "space_group": "C2/m", "property": "Bader charges", "method": {"name": "r²SCAN, with Bader's analysis of the density", "program": "our DFT code", "known_error": "In our tests on over 100 crystals, our DFT code's and VASP's mean charges of an element differed by 0.01 e in the median, and by about 0.3 e at most, in perchlorates, where our DFT code's match a calculation with all the electrons."}, "notes": ["Sites are numbered by element in the order of the structure's list, and are given only where an element's atoms differ by 0.05 e or more.", "A Bader charge is not an oxidation state: in a salt it's usually smaller, and in an alloy it also counts how the atoms share the space.", "Our own script averages the atoms' charges, and gives any maximum of the density on a bond between two like atoms of a non-metal or metalloid to those atoms.", "Electrons between the atoms, as in an electride, count as an atom's unless the density has a maximum there.", "The remaining notes are on the crystal's structure and ground state.", "Without a U, r²SCAN can turn an insulating oxide or halide with moments into a metal.", "r²SCAN can give a metal moments that are too large, or that the real one lacks, and can choose the wrong order."], "caution": "The crystal's structure or ground state is in some doubt; see the notes after the results.", "values": {"mean_charges_e": {"Sr": 1.65, "Ru": 2.22, "O": -1.07}, "charges_of_unlike_sites_e": {"Ru1": 2.26, "Ru2": 2.18, "O1": -1.16, "O2": -1.14, "O3": -0.92, "O4": -1.09, "O5": -1.18, "O6": -1.05, "O7": -1.01}, "mean_basin_volumes_Å3": {"Sr": 15.7, "Ru": 9.2, "O": 12.6}}, "structure": {"cell": {"a": 13.576, "b": 5.548, "c": 10.345, "beta": 98.58}, "sites": [["Sr", "2a", 0, 0, 0], ["Sr", "4i", 0.0793, 0, 0.6687], ["Sr", "4i", 0.2988, 0, 0.9086], ["Sr", "4i", 0.3616, 0, 0.5495], ["Ru", "4i", 0.1729, 0, 0.2847], ["Ru", "4i", 0.4634, 0, 0.1783], ["O", "2b", 0, 0.5, 0], ["O", "4i", 0.1042, 0, 0.433], ["O", "4i", 0.1989, 0, 0.119], ["O", "4i", 0.4513, 0, 0.355], ["O", "8j", 0.0704, 0.2551, 0.216], ["O", "8j", 0.1276, 0.2558, 0.8748], ["O", "8j", 0.2405, 0.2605, 0.6518]], "relaxed_in": "r²SCAN", "starting_structure": "a guess, made by putting other elements into another crystal's structure, and relaxing or resizing it with learned potentials"}, "ground_state": {"method": "r²SCAN", "program": "our DFT code", "energy_above_hull_meV_per_atom": 0, "magnetic_order": "antiferromagnetic"}, "notes_on_the_results": {"notes": ["The remaining notes are on the crystal's structure and ground state.", "The ground state leaves out spin–orbit coupling, which is strong on Ru, and can change or remove the moments, and with them the order and any gap."]}, "run_times": {"this_property": ["Our DFT code, r²SCAN single point with Bader charges (60 atoms, 120 k-points, spin-polarised): 4.2 min on 16 vCPUs (AMD EPYC)."]}}